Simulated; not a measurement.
{"property": "how strain changes a point defect's energies", "host": "4H-SiC", "formula": "SiC", "defect": "B on a site of C paired with an interstitial H", "symbol": "B_C–H_i", "method": "Plane-wave PAW DFT, in a supercell of 160 sites with one k-point away from Γ, Gaussian smearing of 0.01 eV and no symmetry, at 0 K and without vibrations, dispersion or spin–orbit coupling. Each charge starts from its own lowest site, structure and spin, which a search of many sites, rebonded shapes and random moves had found in r²SCAN and HSE06, without strain and with an older build. HSE06 relaxed the atoms to 0.005 eV/Å without strain, and to 0.01 at each strain of the series. DD-r²SCAN and r²SCAN each moved the atoms again, without strain. Each method has its own lattice and elastic constants, and its cutoff's middle is 510 eV in HSE06, 570 eV in DD-r²SCAN and 570 eV in r²SCAN. DD-r²SCAN is a dielectric-dependent global hybrid on r²SCAN, whose 15.1% of exact exchange is the inverse of r²SCAN's optical permittivity. G₀W₀ gives only the slope of the host's gap, on r²SCAN's orbitals and lattice and among 6×6×2 k-points. Each relaxed cell was searched for lower electronic states. A strained one starts from the unstrained structure and magnetic order, so another form may come lower under strain. Dipoles come from the stress less the perfect supercell's, averaged over the defect's own symmetry. Charged formation energies have Kumagai and Oba's correction, with r²SCAN's static permittivity and its slope in the strain. Their dipoles take the band edge's own slope, in place of the program's estimated offset.", "known_error": "Against measurements, and as a share of their mean size, HSE06 missed the volumes of 12 dopants in Si, Ge, GaAs and diamond by 20% on average, the pressure shifts of 16 levels in Si, Ge, GaAs and InP by 19%, and the traceless dipoles of 6 defects in Si and diamond by 26%, with every clear sign right. Most of those levels' shifts are largely the band's own. No other host was checked, and so no oxide or nitride.", "definitions": "Strain and stress are positive in tension. The conventional cell's a lies along x and its b in the plane of x and y, and tensors are listed as xx, yy, zz, yz, xz and xy. The elastic dipole is minus the formation energy's slope in the strain, with the atoms' chemical potentials fixed. The relaxation volume is that energy's slope in the pressure, where 1 Å³ is 6.24 meV/GPa. It's the crystal's change of volume at a fixed number of sites. An atom's listed neighbours are only its nearest, and may leave out bonds that are over about a tenth longer. A charged defect's values depend on where its electrons go, and have the Fermi level tied to the valence band's top unless they name the conduction band. Where a strain splits either edge, dipoles and slopes take its mean, while the series takes the highest valence state and the lowest conduction one. Under biaxial strain the crystal is a film on the named plane with a free face, and under uniaxial stress a bar along the named direction with free sides, both by linear elasticity. Slopes are for the printed orientation under each equivalent plane or direction. The series takes at each sign the one that lowers the energy most, as if the defect could turn. Each charge is oriented and turned by itself, so the difference of two charges' printed slopes needn't be a level's. The values hold only for the printed form and its copies under the host's symmetry. Any form on an unlike site or along an unlike bond (basal instead of along c, or the reverse) wasn't strained, though it can lie close in energy and have slopes of the other sign.", "notes": ["At the charge -2: In the search this pair lay above its separated parts at every Fermi level, so it isn't bound, and would last only while they can't move."], "host_crystal": {"space_group": "P6_3mc", "a_b_c_Å": {"HSE06": [3.073, 3.073, 10.056], "DD-r²SCAN": [3.069, 3.069, 10.048], "r²SCAN": [3.078, 3.078, 10.077]}, "volume_per_atom_Å3": {"HSE06": 10.28, "DD-r²SCAN": 10.25, "r²SCAN": 10.33}, "bulk_modulus_GPa": {"HSE06": 232, "DD-r²SCAN": 235, "r²SCAN": 227}, "elastic_constants_in_HSE06_GPa": {"C11": 528, "C12": 115, "C13": 57, "C33": 577, "C44": 171, "C66": 207}, "band_gap_eV": {"HSE06": 3.15, "DD-r²SCAN": 3.51, "r²SCAN": 2.61}, "gap_under_pressure_meV_per_GPa": {"HSE06": 2.3, "DD-r²SCAN": 3.0, "r²SCAN": 2.3, "G₀W₀": 4.4}, "dipole_to_add_per_unit_charge_for_the_conduction_band_in_HSE06_eV": [-2.6, -2.6, 6.8, 0.0, 0.0, 0.0]}, "states": [{"charge": 0, "net_spin_μB": 0, "structure_in_HSE06": {"point_group_within_0.1_Å": "m", "in_words": "One H lies between the sites, with 1 B at 1.18 Å and 2 Si at 1.69 to 1.70 Å. One B has 1 H at 1.18 Å and 4 Si at 1.94 to 2.03 Å, and lies on a site of C, which in the perfect crystal has 4 neighbours at a mean 1.88 Å.", "nearest_atoms_Å": ["H -0.41 0.24 -0.34", "B 0.41 -0.24 0.34", "Si 0.48 -0.28 -1.68", "Si -1.21 0.69 1.09", "Si 1.99 0.70 0.97", "Si 0.38 -2.08 0.97"]}, "Bader_charges_and_volumes_in_HSE06": "H -1.19 e and 5.7 Å³; B -1.33 e and 12.7 Å³; the perfect host's C -2.86 e and 16.3 Å³; the perfect host's Si +2.86 e and 4.3 Å³", "elastic_dipole_eV": {"HSE06": [7.9, 9.5, 9.7, 1.3, -2.2, 1.4], "DD-r²SCAN": [8.1, 9.7, 9.9, 1.3, -2.2, 1.4], "r²SCAN": [7.9, 9.5, 9.6, 1.2, -2.1, 1.3]}, "relaxation_volume_Å3": {"HSE06": 6.2, "DD-r²SCAN": 6.3, "r²SCAN": 6.4}, "slopes_of_the_formation_energy": {"meV_per_%_of_biaxial_strain": {"(0 0 1)": {"HSE06": -155, "DD-r²SCAN": -160, "r²SCAN": -157}}, "meV_per_%_of_strain_under_uniaxial_stress": {"[1 0 0], [0 1 0]": {"HSE06": -52, "DD-r²SCAN": -54, "r²SCAN": -54}, "[1 1 0]": {"HSE06": -81, "DD-r²SCAN": -83, "r²SCAN": -81}}}}, {"charge": -2, "net_spin_μB": 0, "structure_in_HSE06": {"point_group_within_0.1_Å": "m", "in_words": "One H lies between the sites, with 3 Si at 1.72 to 1.86 Å. One B has 4 Si at 1.89 to 1.92 Å and 1 H at 2.24 Å, and lies on a site of C, which in the perfect crystal has 4 neighbours at a mean 1.88 Å.", "nearest_atoms_Å": ["H 0.00 0.91 -0.65", "B 0.00 -0.91 0.65", "Si 1.41 1.70 -1.23", "Si -1.42 1.70 -1.23", "Si 0.00 -0.84 -1.27", "Si 0.00 -2.70 1.27", "Si -1.55 0.00 1.27", "Si 1.55 0.00 1.27"]}, "Bader_charges_and_volumes_in_HSE06": "H -0.72 e and 4.5 Å³; B -2.82 e and 16.6 Å³", "elastic_dipole_eV": {"HSE06": [6.8, 9.2, 20.1, 0.3, 0.0, 0.0], "DD-r²SCAN": [7.0, 9.5, 20.7, 0.2, 0.0, 0.0], "r²SCAN": [6.5, 8.9, 20.1, 0.2, 0.0, 0.0]}, "relaxation_volume_Å3": {"HSE06": 8.3, "DD-r²SCAN": 8.5, "r²SCAN": 8.4}, "relaxation_volume_with_the_Fermi_level_at_the_conduction_band_Å3": {"HSE06": 7.6, "DD-r²SCAN": 7.5, "r²SCAN": 7.7}, "slopes_of_the_formation_energy": {"meV_per_%_of_biaxial_strain": {"(0 0 1)": {"HSE06": -119, "DD-r²SCAN": -127, "r²SCAN": -119}}, "meV_per_%_of_strain_under_uniaxial_stress": {"[1 0 0]": {"HSE06": -33, "DD-r²SCAN": -35, "r²SCAN": -33}, "[1 1 0], [0 1 0]": {"HSE06": -54, "DD-r²SCAN": -58, "r²SCAN": -55}}}}], "levels": [{"transition": "(0/-2)", "notes": ["These charges' lowest forms are different centres, on unlike sites. So this level and its shifts hold only if the defect can move from one to the other."], "above_the_valence_band_eV": {"HSE06": 2.86, "DD-r²SCAN": 3.01, "r²SCAN": 2.44}, "growth_of_its_distance_from_the_valence_band_meV_per_GPa": {"HSE06": 6, "DD-r²SCAN": 7, "r²SCAN": 6}, "growth_of_its_distance_from_the_conduction_band_meV_per_GPa": {"HSE06": -4, "DD-r²SCAN": -4, "r²SCAN": -4}}], "agreement_of_the_methods": "Each of the defect's volumes and slopes has 3 methods. Of the 11 that aren't close to zero, they agree on every sign, and their range is a median 5% of the largest size. They agree on the order of the charges' volumes.", "series_in_HSE06": {"hydrostatic_pressure": {"volume_change_%": [-1.5, 0.0, 1.5], "pressure_GPa": [3.6, 0.0, -3.38], "band_gap_eV": [3.153, 3.146, 3.138], "charge_0": {"change_in_formation_energy_meV": [137, 0, -135], "mean_distance_from_H_to_its_1_nearest_B_Å": [1.181, 1.184, 1.187], "mean_distance_from_B_to_its_1_nearest_H_Å": [1.181, 1.184, 1.187]}, "charge_-2": {"change_in_formation_energy_meV": [182, 0, -182], "mean_distance_from_H_to_its_3_nearest_Si_Å": [1.761, 1.768, 1.775], "mean_distance_from_B_to_its_4_nearest_Si_Å": [1.897, 1.906, 1.916]}, "(0/-2)_between_different_centres_above_the_valence_band_eV": [2.887, 2.865, 2.841]}, "biaxial_strain_on_(0 0 1)": {"strain_%": [-2.0, -1.0, 0.0, 1.0, 2.0], "stress_GPa": [-13.7, -6.58, 0.0, 6.06, 11.62], "volume_change_per_unit_strain": 1.8, "band_gap_eV": [2.986, 3.073, 3.146, 3.145, 3.042], "rise_of_the_valence_top_beyond_its_mean_slope_meV": [13, 3, 0, 64, 161], "charge_0": {"change_in_formation_energy_meV": [314, 156, 0, -154, -306], "mean_distance_from_H_to_its_1_nearest_B_Å": [1.176, 1.18, 1.184, 1.188, 1.191], "mean_distance_from_B_to_its_1_nearest_H_Å": [1.176, 1.18, 1.184, 1.188, 1.191]}, "charge_-2": {"change_in_formation_energy_meV": [199, 111, 0, -250, -573], "mean_distance_from_H_to_its_3_nearest_Si_Å": [1.746, 1.757, 1.768, 1.779, 1.79], "mean_distance_from_B_to_its_4_nearest_Si_Å": [1.884, 1.895, 1.906, 1.918, 1.929]}, "(0/-2)_between_different_centres_above_the_valence_band_eV": [2.807, 2.842, 2.865, 2.817, 2.731]}, "uniaxial_stress_along_[1 0 0]_unless_another_is_named": {"strain_%": [-1.0, 0.0, 1.0], "stress_GPa": [-5.12, 0.0, 4.87], "volume_change_per_unit_strain": 0.71, "band_gap_eV": [3.04, 3.146, 3.069], "rise_of_the_valence_top_beyond_its_mean_slope_meV": [55, 0, 50], "charge_0": {"direction": ["[1 0 0]", null, "[1 1 0]"], "change_in_formation_energy_meV": [51, 0, -80], "mean_distance_from_H_to_its_1_nearest_B_Å": [1.182, 1.184, 1.186], "mean_distance_from_B_to_its_1_nearest_H_Å": [1.182, 1.184, 1.186]}, "charge_-2": {"direction": ["[1 0 0]", null, "[1 1 0]"], "change_in_formation_energy_meV": [-78, 0, -154], "mean_distance_from_H_to_its_3_nearest_Si_Å": [1.764, 1.768, 1.772], "mean_distance_from_B_to_its_4_nearest_Si_Å": [1.903, 1.906, 1.911]}, "(0/-2)_between_different_centres_above_the_valence_band_eV": [2.8, 2.865, 2.828]}}, "run_times": ["HSE06 relaxation and search for lower states of the perfect supercell, in the DFT code (160 atoms): 21 s on one H100.", "HSE06 relaxation and search for lower states, in the DFT code, 2 runs (161 atoms): 21 to 39 s each on one H200.", "HSE06 relaxations and searches for lower states under strain of the perfect supercell, in the DFT code, 4 runs (160 atoms): 33 to 60 s each on one H200.", "HSE06 relaxations and searches for lower states under strain, in the DFT code (161 atoms): 141 s on one H100.", "HSE06 relaxations and searches for lower states under strain, in the DFT code (161 atoms): 185 s on one H200.", "DD-r²SCAN relaxation and search for lower states of the perfect supercell, in the DFT code (160 atoms): 26 s on one H100.", "DD-r²SCAN relaxation and search for lower states, in the DFT code, 2 runs (161 atoms): 32 to 35 s each on one H200.", "r²SCAN relaxation and search for lower states of the perfect supercell, in the DFT code (160 atoms): 89 s on 8 vCPUs (AMD EPYC).", "r²SCAN relaxation and search for lower states, in the DFT code, 2 runs (161 atoms): 82 to 144 s each on 8 vCPUs (AMD EPYC)."]}